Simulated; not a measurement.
{"material": "Fm-3m InTe(111) on I4₁/amd BaCu₂O₂(100)", "family": "metals on semiconductors and insulators", "design": {"substrate": "BaCu2O2", "film": "InTe", "fit": 1}, "method": "One abrupt interface between two stoichiometric slabs in vacuum, at 0 K, with the film strained to the substrate. Indices are on the axes of each space group's standard setting. Each crystal was relaxed beforehand in r²SCAN+rVV10 in VASP. The learned potential PET-MAD ranked its faces and endings, and with D3 chose the arrangement, and but for magnetic metals and some other magnets set the film's thinning and inner displacements and each slab's far face, which DFT holds as they are. r²SCAN+rVV10 in our DFT code (PAW, 480 eV, dipole correction) relaxed up to 6 Å on each side of the interface, and the same atoms of each slab alone, for up to three pairs of endings. The values are those of the pair with the highest work of separation less the cost of its two cuts, which is the potential's less what the bare slabs gain in DFT. Band edges are those of the unstrained bulk crystals in HSE06, plus any spin–orbit shift from r²SCAN in VASP, lined up by the atoms' potentials in each slab's middle, and followed to the interface along any field there.", "check_against_measurements": {"summary": "The barriers were compared with published measurements on 249 pairs, whatever face was measured and with a pair's two barriers related by its measured gap, and were 0.45 eV off for electrons and 0.53 for holes (root mean square), with the largest misses on wide gaps. Their differences between two substrates under one metal beat predicting none, though for electrons only narrowly without the gaps of over 5 eV, but those between two metals on one substrate didn't: they were 0.44 eV off against 0.38, though 70% of those measured at 0.2 eV or more had the right sign. The works were compared with those of 62 pairs, mostly from liquid drops on ceramics or glass and then raised by 28% (the median by which the solid metals' calculated surface energies exceed their liquids' measured surface tensions), and were 0.76 J/m² too high on average, most of all on nitrides, SiC and diamond, and their differences were worse than predicting none (1.04 against 0.54 J/m²). The dipole is unchecked. Where two metals' barriers were calculated to differ by 0.65 eV or more, the measured difference was typically a third of that, so a ranking of metals is the calculation's, and may not hold in real contacts. The 25 electron barriers that were calculated at 0.6 eV or less, with 1.5 eV or more for holes, were 0.5 eV too low on average. About a fifth of the library was added after this comparison: most of its magnets, ordered alloys and semimetals, every crystal of over 24 atoms, and those with Pr, Nd or a noble gas. Eleven electron barriers with those metals, seven of them Cr's, were then 0.77 eV off, or 0.43 without Cr on BN, which was 2.2 eV too low. Three more were stopped unfinished.", "properties": {"electron barrier": {"bar": "missed, with an error in a change of substrate of 0.63 eV, against a bar of 0.40 and 1.31 for predicting no change", "least_change_taken_as_resolved": "0.65 eV"}, "hole barrier": {"bar": "missed, with an error in a change of substrate of 0.80 eV, against a bar of 0.40 and 1.71 for predicting no change", "least_change_taken_as_resolved": "0.8 eV"}}, "failed": {"a barrier's change between two metals on one substrate": "an error of 0.44 eV, against a bar of 0.40 and 0.38 for predicting no change", "work of separation": "an error in a change of 1.04 J/m², against a bar of 0.45 and 0.54 for predicting no change"}}, "known_limit": "Against measurements of liquid metals on crystals with a gap, this method's works of separation did worse than predicting no change. They are those of ideal, clean faces, and can be many times the measured ones, above all on diamond, SiC and nitrides. Our DFT code often warns that a k-mesh, which is shifted off Γ, lacks the crystal's symmetry. For 107 bulk crystals with that warning, the HSE06 gaps were within 0.1 eV of VASP's. Its effect on the slabs is untested.", "warnings": ["Nothing tests how far the two crystals would react in time, or whether this interface could be grown. Other faces, endings or oxygen contents can give very different values."], "caution": "Some of these results are doubtful; see the notes after them.", "substrate": {"formula": "BaCu2O2", "space_group": "I4_1/amd", "lattice_lengths_A": [5.693, 5.693, 10.027], "face": "(100)", "cells_in_the_ending": 1, "outer_planes_before_relaxing": "Cu, Ba₂Cu₂O₄ at 1.4 Å, Cu₂ at 2.8 Å (the cut goes through a plane of Cu₂, and leaves it partly filled, with Cu)", "on_the_relaxed_bare_face": "each element's outermost atom lies at a depth of 0.0 Å for Cu, 0.3 Å for O and 0.3 Å for Ba", "hse06_gap_eV": 2.58, "r2scan_rvv10_gap_without_spin_orbit_coupling_eV": 1.58, "spin_orbit_coupling_included": true, "bare_ionisation_energy_eV": 4.38, "bare_electron_affinity_eV": 1.79}, "film": {"formula": "InTe", "space_group": "Fm-3m", "lattice_lengths_A": [6.197, 6.197, 6.197], "face": "(111)", "cells_in_the_ending": 1, "outer_planes_before_relaxing": "In, Te at 1.8 Å", "on_the_relaxed_bare_face": "each element's outermost atom lies at a depth of 0.0 Å for In and 1.9 Å for Te", "note": "The lattice lengths are the unstrained crystal's, and the bare levels the strained film's.", "bare_work_function_eV": 4.17}, "fit": "7 cells of InTe(111) on 2 of BaCu₂O₂(100), with [12-3] along [010], in 114.2 Å² and 196 atoms; the film is strained by −0.1% and −1.8% in the plane and +1.2% along its normal", "values": {"electron_barrier_eV": 1.49, "hole_barrier_eV": 1.1, "work_of_separation_J_per_m2": 0.72, "shortest_distance_across_A": 2.14, "interface_dipole_eV": 0.88}, "standard_errors": {}, "definitions": {"electron_barrier_eV": "The substrate's conduction edge less the Fermi level.", "hole_barrier_eV": "The Fermi level less the substrate's valence edge.", "work_of_separation_J_per_m2": "The energy to part the interface into two relaxed slabs, with the film still strained.", "shortest_distance_across_A": "The shortest distance between an atom of the substrate and one of the film.", "interface_dipole_eV": "How far joining raises the film's levels against the substrate's, from where a common vacuum level puts them."}, "search": ["the learned potential PET-MAD, with D3's dispersion, relaxed 32 placings of 2 pairs of endings, and has a work of separation of 0.72 J/m² for this one", "BaCu₂O₂ ends, before relaxing and in one cell of its face, in Cu, Ba₂Cu₂O₄ at 1.4 Å, Cu₂ at 2.8 Å (the cut goes through a plane of Cu₂, and leaves it partly filled, with Cu)", "InTe ends, before relaxing and in one cell of its face, in In, Te at 1.8 Å"], "other_endings": ["in the same DFT with InTe ending in Te, In at 1.8 Å, which ranks 0.15 J/m² behind: electron barrier 1.76 eV, hole barrier 0.82 eV, dipole +1.43 eV and work of separation 0.58 J/m², with a bare work function of 4.98 eV for InTe and Te–Cu nearest across (its joined cell's furthest atom, of Cu, moved 0.82 Å; less sure, for charge in r²SCAN's own bands and a rearranged bare slab)"], "bonding": "shortest distance across 2.14 Å (In–O, the film's atom first); contacts within 1.17 times their covalent radii and 0.7 Å of both atoms' shortest: In–O 0.9 per nm² at 2.14 Å, In–Cu 6.1 per nm² at 2.56–3.13 Å, In–Ba 2.6 per nm² at 3.56–3.72 Å, Te–Ba 0.9 per nm² at 3.80 Å", "structure": {"cell_A": [[-11.385, 0.0, 0.0], [-5.693, -10.027, 0.0], [0.0, 0.0, 46.08]], "symbols": "Cu Ba Ba Cu Cu O O O O Cu Cu Ba Ba Cu Cu O O O O Cu Cu Ba Ba Cu Cu O O O O Cu Cu Ba Ba Cu Cu O O O O Cu Cu Ba Ba Cu Cu O O O O Cu Cu Ba Ba Cu Cu O O O O Cu Cu Ba Ba Cu Cu O O O O Cu Cu Ba Ba Cu Cu O O O O Cu Cu Ba Ba Cu Cu O O O O Cu Cu Ba Ba Cu Cu O O O O Cu Cu Ba Ba Cu Cu O O O O Cu Cu Ba Ba Cu Cu O O O O Cu Cu Ba Ba Cu Cu O O O O Cu Cu Ba Ba Cu Cu O O O O Cu Te In Te In Te In Te In Te In Te In Te In Te In Te In Te In Te In Te In Te In Te In Te In Te In Te In Te In Te In Te In Te In Te In Te In Te In Te In Te In Te In Te In", "substrate_atoms": 140, "positions_from_the_learned_potential_A": [[-11.38, -9.51, 6.54], [-8.54, -7.66, 6.91], [-11.38, -5.0, 6.92], [-9.96, -1.37, 6.94], [-7.12, -1.37, 6.94], [-5.69, -7.66, 6.92], [-8.54, -5.19, 7.08], [-8.54, -0.26, 7.12], [-11.39, -2.49, 7.08], [-8.54, -4.02, 8.44], [-5.69, -8.42, 8.66], [-11.39, -2.54, 9.81], [-2.85, -0.07, 9.82], [-7.11, -6.33, 9.76], [-9.97, -6.33, 9.76], [-8.54, -2.73, 9.76], [-11.39, -9.88, 9.84], [-5.69, -5.16, 9.77], [-8.54, -7.48, 9.76], [-5.69, -8.77, 11.26], [-8.54, -3.76, 11.26], [-8.54, -7.52, 12.69], [-5.69, -5.01, 12.69], [-9.96, -1.25, 12.69], [-7.12, -1.25, 12.69], [-5.69, -7.62, 12.69], [-8.54, -4.91, 12.69], [-8.54, -0.1, 12.69], [-11.39, -2.4, 12.69], [-8.54, -3.76, 14.11], [-11.39, -8.77, 14.11], [-11.39, -2.51, 15.53], [-2.85, 0.0, 15.53], [-7.12, -6.27, 15.53], [-9.96, -6.27, 15.53], [-8.54, -2.61, 15.53], [-11.39, -9.92, 15.53], [-5.69, -5.12, 15.53], [-8.54, -7.42, 15.53], [-11.39, -8.77, 16.95], [-8.54, -3.76, 16.95], [-8.54, -7.52, 18.38], [-11.39, -5.01, 18.38], [-9.96, -1.25, 18.38], [-7.12, -1.25, 18.38], [-5.69, -7.62, 18.38], [-8.54, -4.91, 18.38], [-8.54, -0.1, 18.38], [-11.39, -2.4, 18.38], [-8.54, -3.88, 19.89], [-11.39, -8.78, 19.78], [-11.38, -2.52, 21.26], [-8.53, -10.02, 21.23], [-7.11, -6.24, 21.3], [-9.97, -6.23, 21.31], [-8.53, -2.77, 21.33], [-11.39, -9.93, 21.19], [-5.65, -5.14, 21.29], [-8.54, -7.37, 21.29], [-11.36, -8.72, 22.57], [-8.54, -3.86, 22.81], [-8.54, -7.42, 24.12], [-11.64, -4.91, 24.2], [-9.99, -1.19, 24.14], [-7.02, -1.2, 24.08], [-5.74, -7.63, 24.07], [-8.57, -4.75, 24.42], [-8.49, -0.16, 23.78], [-11.43, -2.33, 23.92], [-11.31, -9.17, 25.2], [-5.69, -9.51, 6.54], [-14.23, -7.66, 6.91], [-5.69, -5.0, 6.92], [-4.27, -1.37, 6.94], [-1.43, -1.37, 6.94], [-11.39, -7.66, 6.92], [-14.24, -5.19, 7.08], [-2.85, -0.26, 7.12], [-5.69, -2.49, 7.08], [-2.85, -4.02, 8.44], [-11.39, -8.42, 8.66], [-5.69, -2.54, 9.81], [-8.54, -0.07, 9.82], [-12.8, -6.33, 9.76], [-4.28, -6.33, 9.76], [-2.85, -2.73, 9.76], [-5.7, -9.88, 9.84], [-11.39, -5.16, 9.77], [-14.23, -7.48, 9.76], [-11.39, -8.77, 11.26], [-2.85, -3.76, 11.26], [-14.23, -7.52, 12.69], [-11.39, -5.01, 12.69], [-4.27, -1.25, 12.69], [-1.42, -1.25, 12.69], [-11.39, -7.62, 12.69], [-2.85, -4.91, 12.69], [-2.85, -0.1, 12.69], [-5.69, -2.4, 12.69], [-2.85, -3.76, 14.11], [-5.69, -8.77, 14.11], [-5.69, -2.51, 15.53], [-8.54, 0.0, 15.53], [-12.81, -6.27, 15.53], [-4.27, -6.27, 15.53], [-2.85, -2.61, 15.53], [-5.69, -9.92, 15.53], [-11.39, -5.12, 15.53], [-14.23, -7.42, 15.53], [-5.69, -8.77, 16.95], [-2.85, -3.76, 16.95], [-14.23, -7.52, 18.38], [-5.69, -5.01, 18.38], [-4.27, -1.25, 18.38], [-1.42, -1.25, 18.38], [-11.39, -7.62, 18.38], [-2.85, -4.91, 18.38], [-2.85, -0.1, 18.38], [-5.69, -2.4, 18.38], [-2.84, -3.72, 19.76], [-5.69, -8.76, 19.8], [-5.68, -2.53, 21.24], [-8.54, -0.08, 21.17], [-12.81, -6.33, 21.28], [-4.26, -6.34, 21.26], [-2.84, -2.63, 21.21], [-5.69, -9.9, 21.21], [-11.43, -5.13, 21.33], [-14.23, -7.49, 21.21], [-5.71, -8.72, 22.61], [-2.84, -3.96, 22.47], [-14.26, -7.68, 24.13], [-5.43, -4.88, 24.2], [-4.26, -1.09, 24.15], [-1.39, -1.11, 24.13], [-11.3, -7.65, 24.04], [-14.21, -5.15, 23.82], [-8.51, -10.02, 23.91], [-5.59, -2.34, 23.9], [-5.75, -9.12, 25.3], [-13.05, -9.86, 39.54], [-9.81, -0.32, 38.14], [-8.14, -2.22, 36.04], [-13.03, -9.86, 34.35], [-9.77, -0.31, 32.54], [-8.05, -2.39, 30.39], [-13.29, -9.78, 28.77], [-10.01, -0.5, 26.9], [-6.54, -4.13, 39.54], [-8.99, -4.61, 38.14], [-7.32, -6.52, 36.04], [-6.52, -4.13, 34.35], [-8.96, -4.61, 32.54], [-7.43, -6.57, 30.82], [-6.29, -3.76, 27.73], [-8.52, -3.05, 25.76], [-3.29, -1.27, 39.54], [-5.74, -1.75, 38.14], [-4.07, -3.65, 36.04], [-3.27, -1.27, 34.35], [-5.71, -1.74, 32.54], [-4.17, -3.63, 30.63], [-3.24, -1.16, 28.82], [-5.53, -1.06, 26.84], [-13.86, -5.56, 39.54], [-4.93, -6.05, 38.14], [-14.64, -7.95, 36.04], [-13.84, -5.56, 34.35], [-4.89, -6.04, 32.54], [-14.61, -7.96, 30.84], [-13.81, -5.57, 29.03], [-4.58, -6.5, 27.2], [-10.61, -2.7, 39.54], [-13.06, -3.18, 38.14], [-11.39, -5.08, 36.04], [-10.59, -2.7, 34.35], [-13.03, -3.18, 32.54], [-11.28, -5.13, 30.62], [-10.8, -2.67, 28.75], [-1.95, -3.18, 26.95], [-9.79, -7.0, 39.54], [-12.25, -7.48, 38.14], [-10.57, -9.38, 36.04], [-9.77, -7.0, 34.35], [-12.21, -7.47, 32.54], [-10.63, -9.31, 30.59], [-9.6, -6.92, 28.69], [-12.15, -7.47, 27.22], [-5.73, -8.43, 39.54], [-8.18, -8.91, 38.14], [-0.82, -0.79, 36.04], [-5.71, -8.43, 34.35], [-8.15, -8.91, 32.54], [-0.78, -0.9, 30.76], [-5.7, -8.33, 29.23], [-7.69, -9.07, 27.13]], "relaxed_positions_A": [[-11.38, -9.51, 6.54], [-8.54, -7.66, 6.91], [-11.38, -5.0, 6.92], [-9.96, -1.37, 6.94], [-7.12, -1.37, 6.94], [-5.69, -7.66, 6.92], [-8.54, -5.19, 7.08], [-8.54, -0.26, 7.12], [-11.39, -2.49, 7.08], [-8.54, -4.02, 8.44], [-5.69, -8.42, 8.66], [-11.39, -2.54, 9.81], [-2.85, -0.07, 9.82], [-7.11, -6.33, 9.76], [-9.97, -6.33, 9.76], [-8.54, -2.73, 9.76], [-11.39, -9.88, 9.84], [-5.69, -5.16, 9.77], [-8.54, -7.48, 9.76], [-5.69, -8.77, 11.26], [-8.54, -3.76, 11.26], [-8.54, -7.52, 12.69], [-5.69, -5.01, 12.69], [-9.96, -1.25, 12.69], [-7.12, -1.25, 12.69], [-5.69, -7.62, 12.69], [-8.54, -4.91, 12.69], [-8.54, -0.1, 12.69], [-11.39, -2.4, 12.69], [-8.54, -3.76, 14.11], [-11.39, -8.77, 14.11], [-11.39, -2.51, 15.53], [-2.85, 0.0, 15.53], [-7.12, -6.27, 15.53], [-9.96, -6.27, 15.53], [-8.54, -2.61, 15.53], [-11.39, -9.92, 15.53], [-5.69, -5.12, 15.53], [-8.54, -7.42, 15.53], [-11.39, -8.77, 16.95], [-8.54, -3.76, 16.95], [-8.54, -7.52, 18.38], [-11.39, -5.01, 18.38], [-9.96, -1.25, 18.38], [-7.12, -1.25, 18.38], [-5.69, -7.62, 18.38], [-8.54, -4.91, 18.38], [-8.54, -0.1, 18.38], [-11.39, -2.4, 18.38], [-8.53, -3.85, 19.87], [-11.38, -8.77, 19.79], [-11.38, -2.5, 21.24], [-8.53, -10.01, 21.24], [-7.1, -6.22, 21.29], [-9.97, -6.22, 21.3], [-8.52, -2.74, 21.31], [-11.38, -9.9, 21.21], [-5.65, -5.12, 21.29], [-8.54, -7.36, 21.28], [-11.36, -8.69, 22.58], [-8.54, -3.8, 22.8], [-8.52, -7.38, 24.08], [-11.61, -4.9, 24.16], [-10.03, -1.15, 24.09], [-7.02, -1.19, 24.07], [-5.74, -7.62, 24.08], [-8.59, -4.7, 24.4], [-8.49, -0.16, 23.79], [-11.44, -2.32, 23.93], [-11.32, -9.18, 25.15], [-5.69, -9.51, 6.54], [-14.23, -7.66, 6.91], [-5.69, -5.0, 6.92], [-4.27, -1.37, 6.94], [-1.43, -1.37, 6.94], [-11.39, -7.66, 6.92], [-14.24, -5.19, 7.08], [-2.85, -0.26, 7.12], [-5.69, -2.49, 7.08], [-2.85, -4.02, 8.44], [-11.39, -8.42, 8.66], [-5.69, -2.54, 9.81], [-8.54, -0.07, 9.82], [-12.8, -6.33, 9.76], [-4.28, -6.33, 9.76], [-2.85, -2.73, 9.76], [-5.7, -9.88, 9.84], [-11.39, -5.16, 9.77], [-14.23, -7.48, 9.76], [-11.39, -8.77, 11.26], [-2.85, -3.76, 11.26], [-14.23, -7.52, 12.69], [-11.39, -5.01, 12.69], [-4.27, -1.25, 12.69], [-1.42, -1.25, 12.69], [-11.39, -7.62, 12.69], [-2.85, -4.91, 12.69], [-2.85, -0.1, 12.69], [-5.69, -2.4, 12.69], [-2.85, -3.76, 14.11], [-5.69, -8.77, 14.11], [-5.69, -2.51, 15.53], [-8.54, 0.0, 15.53], [-12.81, -6.27, 15.53], [-4.27, -6.27, 15.53], [-2.85, -2.61, 15.53], [-5.69, -9.92, 15.53], [-11.39, -5.12, 15.53], [-14.23, -7.42, 15.53], [-5.69, -8.77, 16.95], [-2.85, -3.76, 16.95], [-14.23, -7.52, 18.38], [-5.69, -5.01, 18.38], [-4.27, -1.25, 18.38], [-1.42, -1.25, 18.38], [-11.39, -7.62, 18.38], [-2.85, -4.91, 18.38], [-2.85, -0.1, 18.38], [-5.69, -2.4, 18.38], [-2.84, -3.74, 19.77], [-5.69, -8.76, 19.8], [-5.68, -2.51, 21.22], [-8.54, -0.06, 21.16], [-12.81, -6.31, 21.26], [-4.26, -6.31, 21.25], [-2.84, -2.62, 21.21], [-5.69, -9.89, 21.22], [-11.42, -5.12, 21.32], [-14.23, -7.47, 21.2], [-5.71, -8.71, 22.62], [-2.83, -3.92, 22.49], [-14.26, -7.66, 24.08], [-5.43, -4.88, 24.16], [-4.24, -1.1, 24.15], [-1.4, -1.1, 24.17], [-11.29, -7.62, 24.05], [-14.21, -5.13, 23.83], [-8.52, -10.01, 23.96], [-5.6, -2.32, 23.96], [-5.75, -9.13, 25.26], [-13.05, -9.9, 39.54], [-9.81, -0.35, 38.14], [-8.14, -2.25, 36.04], [-13.03, -9.9, 34.35], [-9.78, -0.35, 32.54], [-8.03, -2.52, 30.29], [-13.28, -9.82, 28.84], [-9.96, -0.53, 26.85], [-6.55, -4.17, 39.54], [-9.0, -4.65, 38.14], [-7.33, -6.55, 36.04], [-6.52, -4.17, 34.35], [-8.96, -4.65, 32.54], [-7.46, -6.59, 30.8], [-6.36, -3.82, 27.68], [-8.5, -3.01, 25.7], [-3.29, -1.3, 39.54], [-5.74, -1.79, 38.14], [-4.07, -3.69, 36.04], [-3.27, -1.3, 34.35], [-5.71, -1.78, 32.54], [-4.2, -3.68, 30.59], [-3.24, -1.19, 28.76], [-5.56, -1.08, 26.83], [-13.86, -5.6, 39.54], [-4.93, -6.08, 38.14], [-14.65, -7.98, 36.04], [-13.84, -5.6, 34.35], [-4.9, -6.08, 32.54], [-14.62, -7.98, 30.84], [-13.83, -5.6, 28.97], [-4.62, -6.58, 27.17], [-10.61, -2.74, 39.54], [-13.06, -3.22, 38.14], [-11.39, -5.12, 36.04], [-10.59, -2.74, 34.35], [-13.03, -3.21, 32.54], [-11.32, -5.13, 30.61], [-10.78, -2.72, 28.7], [-1.94, -3.2, 26.91], [-9.8, -7.03, 39.54], [-12.25, -7.52, 38.14], [-10.58, -9.42, 36.04], [-9.78, -7.03, 34.35], [-12.22, -7.51, 32.54], [-10.62, -9.34, 30.6], [-9.64, -6.94, 28.66], [-12.14, -7.61, 27.23], [-5.73, -8.47, 39.54], [-8.18, -8.95, 38.14], [-0.82, -0.82, 36.04], [-5.71, -8.47, 34.35], [-8.15, -8.94, 32.54], [-0.78, -0.97, 30.73], [-5.73, -8.38, 29.23], [-7.69, -9.12, 27.1]], "largest_force_eV_per_A": 0.077}, "notes_on_the_results": {"warnings": ["BaCu₂O₂'s bare levels, and so the dipole, are those of its partly filled plane, and may be far from a real surface's. So may the line-up, where the crystals hardly bond.", "The joined cell has rearranged, moving an atom of In in InTe by 2.2 Å, and another search could end elsewhere.", "Alone, the slab of BaCu₂O₂ has rearranged, moving an atom of Cu by 1.3 Å. Its bare levels are that slab's, and the work is measured against it."]}, "run_times": ["structure search with the learned potential PET-MAD and D3 (196 atoms): 338 s on 16 vCPUs (AMD EPYC).", "r²SCAN+rVV10 potentials and edges of a bulk crystal in our DFT code (10 atoms): 6 s on 16 vCPUs (AMD EPYC).", "HSE06 band edges of a bulk crystal in our DFT code (10 atoms): 7 s on 16 vCPUs (AMD EPYC).", "r²SCAN+rVV10 relaxation of a slab in our DFT code, 5 runs (56 to 196 atoms): 46 to 1,451 s each on 16 vCPUs (AMD EPYC, Intel Xeon).", "r²SCAN+rVV10 single point of a slab in our DFT code, 2 runs (196 atoms): 501 to 510 s each on 60 vCPUs (AMD EPYC).", "r²SCAN+rVV10 single point of a slab in our DFT code, 3 runs (56 to 140 atoms): 116 to 398 s each on 16 vCPUs (AMD EPYC)."]}